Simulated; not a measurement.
{"material": "P-3m1 La₂O₂Se(01-11) on Cc Ga₂Se₃(010)", "family": "junctions of semiconductors and insulators", "design": {"substrate": "Ga2Se3", "film": "La2O2Se", "fit": 1}, "method": "One abrupt interface between two stoichiometric slabs in vacuum, at 0 K, with the film strained to the substrate. Indices are on the axes of each space group's standard setting. Each crystal was relaxed beforehand in r²SCAN+rVV10 in VASP. The learned potential PET-MAD ranked its faces and endings, and with D3 chose the arrangement, and but for magnetic metals and some other magnets set the film's thinning and inner displacements and each slab's far face, which DFT holds as they are. r²SCAN+rVV10 in our DFT code (PAW, 480 eV, dipole correction) relaxed up to 6 Å on each side of the interface, and the same atoms of each slab alone, for up to three pairs of endings. The values are those of the pair with the highest work of separation less the cost of its two cuts, which is the potential's less what the bare slabs gain in DFT. Band edges are those of the unstrained bulk crystals in HSE06, plus any spin–orbit shift from r²SCAN in VASP, lined up by the atoms' potentials in each slab's middle, and followed to the interface along any field there.", "check_against_measurements": {"summary": "The valence offsets were compared with published measurements on 103 pairs, whatever face was measured, and the conduction offsets on 40, many of them derived from measured gaps. They were 0.91 and 0.93 eV off (root mean square). Half of the valence offsets were within 0.38 eV, but 19 missed by over 1 eV, and the worst by 3.9 eV. Sorted afterwards, those with a face that is said to be made neutral by a partly filled plane, or with a warning of a field, did no better than predicting no change, and those with a gap of over 6 eV were about 1.2 eV off. The work and the dipole are unchecked. About a fifth of the library was added after this comparison: most of its magnets, ordered alloys and semimetals, every crystal of over 24 atoms, and those with Pr, Nd or a noble gas.", "properties": {"valence offset": {"bar": "missed, with a mean error in a change of 0.92 eV, against a bar of 0.35 and 1.76 for predicting no change", "least_change_taken_as_resolved": "0.95 eV"}, "conduction offset": {"bar": "missed, with a mean error in a change of 0.70 eV, against a bar of 0.35 and 1.42 for predicting no change", "least_change_taken_as_resolved": "0.95 eV"}}}, "known_limit": "Our DFT code often warns that a k-mesh, which is shifted off Γ, lacks the crystal's symmetry. For 107 bulk crystals with that warning, the HSE06 gaps were within 0.1 eV of VASP's. Its effect on the slabs is untested.", "warnings": ["Nothing tests how far the two crystals would react in time, or whether this interface could be grown. Other faces, endings or oxygen contents can give very different values."], "substrate": {"formula": "Ga2Se3", "space_group": "Cc", "lattice_lengths_A": [6.68, 11.665, 6.658], "face": "(010)", "cells_in_the_ending": 1, "outer_planes_before_relaxing": "GaSe₂, Ga₂Se₂ at 2.0 Å", "on_the_relaxed_bare_face": "each element's outermost atom lies at a depth of 0.0 Å for Se and 0.6 Å for Ga", "hse06_gap_eV": 2.06, "r2scan_rvv10_gap_without_spin_orbit_coupling_eV": 1.6, "spin_orbit_coupling_included": true, "bare_ionisation_energy_eV": 5.8, "bare_electron_affinity_eV": 3.75}, "film": {"formula": "La2O2Se", "space_group": "P-3m1", "lattice_lengths_A": [4.074, 4.074, 7.153], "face": "(01-11)", "cells_in_the_ending": 1, "outer_planes_before_relaxing": "O, La₂Se at 0.9 Å, O at 1.8 Å", "on_the_relaxed_bare_face": "each element's outermost atom lies at a depth of 0.0 Å for O, 0.6 Å for Se and 0.6 Å for La", "note": "The lattice lengths are the unstrained crystal's, and the bare levels the strained film's.", "hse06_gap_eV": 3.26, "r2scan_rvv10_gap_without_spin_orbit_coupling_eV": 2.71, "spin_orbit_coupling_included": true, "bare_ionisation_energy_eV": 5.2, "bare_electron_affinity_eV": 1.94}, "fit": "4 cells of La₂O₂Se(01-11) on 3 of Ga₂Se₃(010), with [2-1-10] along [101], in 126.4 Å² and 240 atoms; the film is strained by +1.9% and −4.6% in the plane and +1.3% along its normal", "values": {"valence_offset_eV": -0.71, "conduction_offset_eV": 0.5, "work_of_separation_J_per_m2": 0.57, "shortest_distance_across_A": 1.9, "interface_dipole_eV": -1.31, "alignment": "straddling (type I), with the lower conduction edge in Ga₂Se₃ and the higher valence edge in Ga₂Se₃"}, "standard_errors": {}, "definitions": {"valence_offset_eV": "The film's valence edge less the substrate's.", "conduction_offset_eV": "The film's conduction edge less the substrate's.", "work_of_separation_J_per_m2": "The energy to part the interface into two relaxed slabs, with the film still strained.", "shortest_distance_across_A": "The shortest distance between an atom of the substrate and one of the film.", "interface_dipole_eV": "How far joining raises the film's levels against the substrate's, from where a common vacuum level puts them."}, "search": ["the learned potential PET-MAD, with D3's dispersion, relaxed 32 placings, and has a work of separation of 0.60 J/m² for this one", "Ga₂Se₃ ends, before relaxing and in one cell of its face, in GaSe₂, Ga₂Se₂ at 2.0 Å", "La₂O₂Se ends, before relaxing and in one cell of its face, in O, La₂Se at 0.9 Å, O at 1.8 Å"], "other_endings": [], "bonding": "shortest distance across 1.90 Å (O–Ga, the film's atom first); contacts within 1.17 times their covalent radii and 0.7 Å of both atoms' shortest: O–Ga 0.8 per nm² at 1.90 Å, Se–Ga 1.6 per nm² at 2.51–2.53 Å, La–Se 4.7 per nm² at 3.08–3.47 Å", "structure": {"cell_A": [[4.516, 6.327, 0.0], [-15.457, 6.327, 0.0], [0.0, 0.0, 56.0]], "symbols": "Se Se Ga Se Ga Ga Se Ga Se Se Se Se Ga Se Ga Ga Se Ga Se Se Se Se Ga Se Ga Ga Se Ga Se Se Se Se Ga Se Ga Ga Se Ga Se Se Se Se Ga Se Ga Ga Se Ga Se Se Se Se Ga Se Ga Ga Se Ga Se Se Se Se Ga Se Ga Ga Se Ga Se Se Se Se Ga Se Ga Ga Se Ga Se Se Se Se Ga Se Ga Ga Se Ga Se Se Se Se Ga Se Ga Ga Se Ga Se Se Se Se Ga Se Ga Ga Se Ga Se Se Se Se Ga Se Ga Ga Se Ga Se Se O La Se La O O La Se La O O La Se La O O La Se La O O La Se La O O La Se La O O La Se La O O La Se La O O La Se La O O La Se La O O La Se La O O La Se La O O La Se La O O La Se La O O La Se La O O La Se La O O La Se La O O La Se La O O La Se La O O La Se La O O La Se La O O La Se La O O La Se La O O La Se La O", "substrate_atoms": 120, "positions_from_the_learned_potential_A": [[-11.12, 5.34, 7.42], [-8.68, 8.62, 7.57], [-2.51, 6.4, 8.03], [-5.51, 8.56, 9.41], [-3.2, 9.31, 9.51], [-12.03, 6.08, 9.49], [-9.88, 11.74, 9.69], [-6.53, 9.49, 11.43], [-10.97, 5.49, 11.5], [-8.76, 8.44, 11.52], [-5.43, 8.44, 13.37], [-9.75, 11.82, 13.39], [-3.22, 9.49, 13.43], [-11.11, 5.43, 15.25], [-8.76, 6.13, 15.32], [-6.5, 9.3, 15.39], [-8.85, 8.59, 15.47], [-5.48, 6.33, 17.29], [-5.35, 8.66, 17.33], [-9.83, 11.6, 17.35], [-11.02, 5.27, 19.2], [-8.68, 8.66, 19.22], [-2.15, 6.33, 19.26], [-5.52, 8.59, 21.08], [-3.18, 9.3, 21.16], [-12.09, 6.13, 21.23], [-9.92, 11.75, 21.3], [-6.55, 9.49, 23.12], [-10.94, 5.5, 23.16], [-8.76, 8.44, 23.18], [-5.42, 8.44, 25.09], [-9.76, 11.82, 24.81], [-3.16, 9.41, 25.19], [-11.14, 5.5, 26.79], [-8.79, 6.09, 26.79], [-6.63, 9.38, 26.99], [-8.89, 8.55, 27.01], [-6.22, 6.39, 29.31], [-5.81, 8.73, 29.13], [-9.58, 11.72, 28.77], [2.2, 5.34, 7.42], [0.12, 2.29, 7.57], [-9.17, 6.4, 8.03], [-12.17, 8.56, 9.41], [-9.86, 9.31, 9.51], [1.28, 6.08, 9.49], [-1.08, 5.41, 9.69], [-13.19, 9.49, 11.43], [2.35, 5.49, 11.5], [0.04, 2.11, 11.52], [-12.09, 8.44, 13.37], [-0.95, 5.5, 13.39], [-9.88, 9.49, 13.43], [2.21, 5.43, 15.25], [-10.9, 12.46, 15.32], [-13.16, 9.3, 15.39], [-0.05, 2.26, 15.47], [-12.14, 6.33, 17.29], [-12.01, 8.66, 17.33], [-1.03, 5.27, 17.35], [2.29, 5.27, 19.2], [0.12, 2.33, 19.22], [-8.81, 6.33, 19.26], [-12.18, 8.59, 21.08], [-9.83, 9.3, 21.16], [1.22, 6.13, 21.23], [-1.12, 5.43, 21.3], [2.25, 3.17, 23.12], [2.38, 5.5, 23.16], [0.04, 2.11, 23.18], [-12.1, 8.41, 24.96], [-1.17, 5.53, 25.25], [-9.9, 9.52, 25.03], [2.37, 5.56, 26.78], [-10.69, 12.5, 26.83], [-13.21, 9.48, 26.82], [0.01, 2.26, 27.07], [-12.04, 6.59, 28.84], [-11.88, 8.93, 28.65], [-0.55, 4.91, 29.18], [-4.46, 5.34, 7.42], [-2.03, 8.62, 7.57], [4.15, 6.4, 8.03], [-3.37, 2.24, 9.41], [-1.06, 2.98, 9.51], [-5.38, 6.08, 9.49], [-7.74, 5.41, 9.69], [-4.39, 3.16, 11.43], [-4.31, 5.49, 11.5], [-2.1, 8.44, 11.52], [-3.29, 2.11, 13.37], [-7.61, 5.5, 13.39], [-1.08, 3.17, 13.43], [-4.45, 5.43, 15.25], [-2.1, 6.13, 15.32], [-4.36, 2.97, 15.39], [-2.19, 8.59, 15.47], [1.18, 6.33, 17.29], [-3.21, 2.33, 17.33], [-7.69, 5.27, 17.35], [-4.36, 5.27, 19.2], [-2.02, 8.66, 19.22], [4.51, 6.33, 19.26], [-3.38, 2.26, 21.08], [-1.03, 2.97, 21.16], [-5.43, 6.13, 21.23], [-7.78, 5.43, 21.3], [-4.41, 3.17, 23.12], [-4.28, 5.5, 23.16], [-2.11, 8.44, 23.18], [-3.37, 2.22, 25.16], [-7.37, 5.39, 25.08], [-1.11, 3.2, 25.1], [-4.34, 5.43, 27.81], [-1.87, 6.01, 27.45], [-4.4, 3.04, 27.27], [-2.16, 8.51, 27.36], [1.62, 6.02, 29.03], [-3.21, 2.05, 29.1], [-8.23, 5.25, 28.94], [-9.43, 7.83, 48.58], [-9.65, 5.6, 47.99], [1.24, 2.56, 48.0], [-11.15, 9.07, 47.6], [-11.41, 6.87, 46.79], [-9.23, 5.3, 45.64], [-7.19, 6.22, 44.85], [-11.83, 9.56, 44.66], [-10.99, 6.56, 44.48], [-8.94, 7.48, 43.73], [-6.81, 5.94, 42.44], [-12.49, 10.02, 41.62], [-11.66, 7.04, 41.48], [-8.56, 7.21, 41.33], [-8.78, 4.97, 40.52], [-12.12, 9.75, 39.23], [-12.33, 7.51, 38.42], [-9.24, 7.69, 38.27], [-8.4, 4.7, 38.13], [1.37, 2.46, 37.32], [-11.98, 7.26, 36.0], [-9.94, 8.15, 35.19], [-9.07, 5.2, 35.06], [-13.75, 8.52, 34.89], [-11.68, 9.46, 34.05], [-9.62, 7.72, 32.81], [-9.73, 5.57, 31.94], [-4.4, 9.06, 32.06], [-11.39, 9.05, 31.68], [-11.54, 6.59, 30.67], [-1.7, 4.67, 48.58], [-1.93, 2.44, 47.99], [-6.49, 5.72, 48.0], [-3.42, 5.9, 47.6], [-3.69, 3.7, 46.79], [-1.51, 2.13, 45.64], [0.54, 3.06, 44.85], [-4.11, 6.4, 44.66], [-3.26, 3.39, 44.48], [-1.21, 4.32, 43.73], [0.92, 2.77, 42.44], [-4.77, 6.86, 41.62], [-3.93, 3.87, 41.48], [-0.83, 4.05, 41.33], [-1.05, 1.81, 40.52], [-4.39, 6.59, 39.23], [-4.6, 4.35, 38.42], [-1.51, 4.53, 38.27], [-0.67, 1.54, 38.13], [-6.36, 5.63, 37.32], [-4.22, 4.1, 36.08], [-2.17, 5.02, 35.29], [-1.34, 1.99, 35.07], [-5.96, 5.37, 34.96], [-3.94, 6.3, 34.21], [-1.75, 4.75, 33.01], [-2.08, 2.62, 32.01], [3.03, 5.82, 31.08], [-3.51, 6.1, 31.85], [-3.84, 3.95, 31.4], [-7.17, 11.0, 48.58], [-7.4, 8.76, 47.99], [3.5, 5.72, 48.0], [-13.41, 5.9, 47.6], [-9.16, 10.03, 46.79], [-6.98, 8.46, 45.64], [-4.93, 9.38, 44.85], [-14.09, 6.4, 44.66], [-8.73, 9.72, 44.48], [-6.68, 10.65, 43.73], [-4.55, 9.1, 42.44], [-14.75, 6.86, 41.62], [-9.4, 10.2, 41.48], [-6.31, 10.38, 41.33], [-6.52, 8.14, 40.52], [-14.38, 6.59, 39.23], [-10.07, 10.68, 38.42], [-6.98, 10.85, 38.27], [-6.14, 7.87, 38.13], [3.63, 5.63, 37.32], [-9.73, 10.4, 36.04], [-12.18, 5.02, 35.23], [-6.86, 8.36, 35.05], [-11.48, 11.65, 34.98], [-14.0, 6.24, 34.12], [-7.25, 11.12, 32.88], [-7.58, 8.9, 32.1], [-6.57, 5.99, 31.78], [-13.66, 5.96, 31.76], [-9.42, 10.09, 31.43], [0.56, 7.83, 48.58], [0.33, 5.6, 47.99], [-4.23, 8.89, 48.0], [-5.68, 2.74, 47.6], [-1.43, 6.87, 46.79], [0.75, 5.3, 45.64], [2.8, 6.22, 44.85], [-6.36, 3.23, 44.66], [-1.0, 6.56, 44.48], [1.04, 7.48, 43.73], [3.18, 5.94, 42.44], [-7.02, 3.69, 41.62], [-1.67, 7.04, 41.48], [1.42, 7.21, 41.33], [1.21, 4.97, 40.52], [-6.65, 3.43, 39.23], [-2.35, 7.51, 38.42], [0.75, 7.69, 38.27], [1.59, 4.7, 38.13], [-4.1, 8.79, 37.32], [-1.94, 7.27, 36.06], [-4.42, 1.87, 35.25], [0.94, 5.18, 35.1], [-3.7, 8.55, 34.95], [-6.17, 3.17, 34.15], [0.55, 7.93, 32.96], [0.16, 5.75, 32.15], [1.01, 2.61, 31.9], [-5.79, 2.9, 31.76], [-1.56, 7.07, 31.38]], "relaxed_positions_A": [[-11.12, 5.34, 7.42], [-8.68, 8.62, 7.57], [-2.51, 6.4, 8.03], [-5.51, 8.56, 9.41], [-3.2, 9.31, 9.51], [-12.03, 6.08, 9.49], [-9.88, 11.74, 9.69], [-6.53, 9.49, 11.43], [-10.97, 5.49, 11.5], [-8.76, 8.44, 11.52], [-5.43, 8.44, 13.37], [-9.75, 11.82, 13.39], [-3.22, 9.49, 13.43], [-11.11, 5.43, 15.25], [-8.76, 6.13, 15.32], [-6.5, 9.3, 15.39], [-8.85, 8.59, 15.47], [-5.48, 6.33, 17.29], [-5.35, 8.66, 17.33], [-9.83, 11.6, 17.35], [-11.02, 5.27, 19.2], [-8.68, 8.66, 19.22], [-2.15, 6.33, 19.26], [-5.52, 8.59, 21.08], [-3.18, 9.3, 21.16], [-12.09, 6.13, 21.23], [-9.92, 11.75, 21.3], [-6.55, 9.49, 23.12], [-10.94, 5.5, 23.16], [-8.76, 8.44, 23.18], [-5.41, 8.44, 25.08], [-9.75, 11.82, 24.8], [-3.16, 9.41, 25.19], [-11.13, 5.49, 26.8], [-8.79, 6.09, 26.78], [-6.62, 9.37, 26.99], [-8.88, 8.55, 27.01], [-6.22, 6.37, 29.31], [-5.79, 8.71, 29.12], [-9.59, 11.7, 28.76], [2.2, 5.34, 7.42], [0.12, 2.29, 7.57], [-9.17, 6.4, 8.03], [-12.17, 8.56, 9.41], [-9.86, 9.31, 9.51], [1.28, 6.08, 9.49], [-1.08, 5.41, 9.69], [-13.19, 9.49, 11.43], [2.35, 5.49, 11.5], [0.04, 2.11, 11.52], [-12.09, 8.44, 13.37], [-0.95, 5.5, 13.39], [-9.88, 9.49, 13.43], [2.21, 5.43, 15.25], [-10.9, 12.46, 15.32], [-13.16, 9.3, 15.39], [-0.05, 2.26, 15.47], [-12.14, 6.33, 17.29], [-12.01, 8.66, 17.33], [-1.03, 5.27, 17.35], [2.29, 5.27, 19.2], [0.12, 2.33, 19.22], [-8.81, 6.33, 19.26], [-12.18, 8.59, 21.08], [-9.83, 9.3, 21.16], [1.22, 6.13, 21.23], [-1.12, 5.43, 21.3], [2.25, 3.17, 23.12], [2.38, 5.5, 23.16], [0.04, 2.11, 23.18], [-12.09, 8.41, 24.95], [-1.16, 5.54, 25.25], [-9.9, 9.52, 25.03], [2.37, 5.56, 26.77], [-10.68, 12.49, 26.82], [-13.21, 9.48, 26.81], [0.01, 2.26, 27.06], [-12.06, 6.59, 28.83], [-11.86, 8.93, 28.64], [-0.54, 4.89, 29.17], [-4.46, 5.34, 7.42], [-2.03, 8.62, 7.57], [4.15, 6.4, 8.03], [-3.37, 2.24, 9.41], [-1.06, 2.98, 9.51], [-5.38, 6.08, 9.49], [-7.74, 5.41, 9.69], [-4.39, 3.16, 11.43], [-4.31, 5.49, 11.5], [-2.1, 8.44, 11.52], [-3.29, 2.11, 13.37], [-7.61, 5.5, 13.39], [-1.08, 3.17, 13.43], [-4.45, 5.43, 15.25], [-2.1, 6.13, 15.32], [-4.36, 2.97, 15.39], [-2.19, 8.59, 15.47], [1.18, 6.33, 17.29], [-3.21, 2.33, 17.33], [-7.69, 5.27, 17.35], [-4.36, 5.27, 19.2], [-2.02, 8.66, 19.22], [4.51, 6.33, 19.26], [-3.38, 2.26, 21.08], [-1.03, 2.97, 21.16], [-5.43, 6.13, 21.23], [-7.78, 5.43, 21.3], [-4.41, 3.17, 23.12], [-4.28, 5.5, 23.16], [-2.11, 8.44, 23.18], [-3.37, 2.21, 25.16], [-7.36, 5.39, 25.07], [-1.11, 3.2, 25.11], [-4.34, 5.44, 27.77], [-1.87, 6.01, 27.46], [-4.39, 3.03, 27.28], [-2.16, 8.51, 27.35], [1.62, 6.02, 29.01], [-3.17, 2.05, 29.08], [-8.23, 5.25, 28.93], [-9.47, 7.87, 48.62], [-9.69, 5.64, 48.03], [1.2, 2.6, 48.04], [-11.19, 9.1, 47.64], [-11.45, 6.9, 46.83], [-9.27, 5.33, 45.68], [-7.23, 6.26, 44.89], [-11.87, 9.6, 44.7], [-11.03, 6.59, 44.52], [-8.98, 7.52, 43.77], [-6.85, 5.97, 42.48], [-12.53, 10.06, 41.66], [-11.7, 7.07, 41.52], [-8.6, 7.25, 41.38], [-8.82, 5.01, 40.56], [-12.16, 9.79, 39.27], [-12.37, 7.55, 38.46], [-9.28, 7.73, 38.31], [-8.44, 4.74, 38.17], [1.33, 2.5, 37.36], [-11.99, 7.27, 36.03], [-9.95, 8.16, 35.21], [-9.08, 5.21, 35.07], [-13.77, 8.54, 34.91], [-11.69, 9.47, 34.06], [-9.62, 7.73, 32.8], [-9.74, 5.58, 31.95], [-4.39, 9.06, 32.05], [-11.37, 9.06, 31.68], [-11.54, 6.59, 30.66], [-1.74, 4.71, 48.62], [-1.97, 2.47, 48.03], [-6.53, 5.76, 48.04], [-3.46, 5.94, 47.64], [-3.73, 3.74, 46.83], [-1.55, 2.17, 45.68], [0.5, 3.09, 44.89], [-4.15, 6.43, 44.7], [-3.3, 3.43, 44.52], [-1.25, 4.36, 43.77], [0.88, 2.81, 42.48], [-4.81, 6.9, 41.66], [-3.97, 3.91, 41.52], [-0.88, 4.09, 41.38], [-1.09, 1.85, 40.56], [-4.43, 6.63, 39.27], [-4.64, 4.38, 38.46], [-1.55, 4.56, 38.31], [-0.71, 1.58, 38.17], [-6.4, 5.66, 37.36], [-4.24, 4.11, 36.11], [-2.18, 5.03, 35.31], [-1.35, 2.0, 35.08], [-5.97, 5.37, 34.98], [-3.95, 6.31, 34.23], [-1.76, 4.75, 33.01], [-2.08, 2.62, 32.01], [3.04, 5.82, 31.06], [-3.5, 6.1, 31.86], [-3.83, 3.95, 31.39], [-7.21, 11.03, 48.62], [-7.44, 8.8, 48.03], [3.45, 5.76, 48.04], [-13.45, 5.94, 47.64], [-9.2, 10.07, 46.83], [-7.02, 8.5, 45.68], [-4.97, 9.42, 44.89], [-14.13, 6.43, 44.7], [-8.77, 9.76, 44.52], [-6.72, 10.68, 43.77], [-4.59, 9.14, 42.48], [-14.79, 6.9, 41.66], [-9.44, 10.24, 41.52], [-6.35, 10.41, 41.38], [-6.56, 8.17, 40.56], [-14.42, 6.63, 39.27], [-10.11, 10.71, 38.46], [-7.02, 10.89, 38.31], [-6.18, 7.9, 38.17], [3.59, 5.66, 37.36], [-9.74, 10.41, 36.07], [-12.18, 5.03, 35.25], [-6.87, 8.37, 35.06], [-11.48, 11.66, 35.01], [-14.01, 6.25, 34.13], [-7.25, 11.12, 32.88], [-7.56, 8.9, 32.1], [-6.57, 5.98, 31.79], [-13.65, 5.97, 31.76], [-9.4, 10.09, 31.44], [0.52, 7.87, 48.62], [0.29, 5.64, 48.03], [-4.27, 8.92, 48.04], [-5.72, 2.78, 47.64], [-1.47, 6.9, 46.83], [0.71, 5.33, 45.68], [2.76, 6.26, 44.89], [-6.4, 3.27, 44.7], [-1.04, 6.59, 44.52], [1.0, 7.52, 43.77], [3.14, 5.97, 42.48], [-7.06, 3.73, 41.66], [-1.71, 7.07, 41.52], [1.38, 7.25, 41.38], [1.17, 5.01, 40.56], [-6.69, 3.46, 39.27], [-2.39, 7.55, 38.46], [0.71, 7.73, 38.31], [1.55, 4.74, 38.17], [-4.14, 8.83, 37.36], [-1.96, 7.29, 36.09], [-4.42, 1.88, 35.27], [0.92, 5.2, 35.12], [-3.71, 8.56, 34.96], [-6.18, 3.18, 34.16], [0.56, 7.93, 32.96], [0.16, 5.74, 32.14], [1.02, 2.62, 31.9], [-5.78, 2.9, 31.76], [-1.55, 7.06, 31.37]], "largest_force_eV_per_A": 0.036}, "run_times": ["structure search with the learned potential PET-MAD and D3 (240 atoms): 418 s on 16 vCPUs (AMD EPYC).", "r²SCAN+rVV10 potentials and edges of a bulk crystal in our DFT code, 2 runs (5 to 10 atoms): 5 to 39 s each on 16 vCPUs (AMD EPYC).", "HSE06 band edges of a bulk crystal in our DFT code, 2 runs (5 to 10 atoms): 7 to 19 s each on 16 vCPUs (AMD EPYC).", "r²SCAN+rVV10 relaxation of a slab in our DFT code, 3 runs (120 to 240 atoms): 110 to 1,281 s each on 16 vCPUs (AMD EPYC, Intel Xeon).", "r²SCAN+rVV10 single point of a slab in our DFT code (240 atoms): 348 s on 60 vCPUs (Intel Xeon).", "r²SCAN+rVV10 single point of a slab in our DFT code, 2 runs (120 atoms): 126 to 228 s each on 16 vCPUs (Intel Xeon)."]}